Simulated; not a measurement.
{"formula": "Mn5NiRh4", "space_group": "P4/mmm", "property": "magnetic ground state among collinear orders", "method": {"name": "r²SCAN", "program": "dft", "known_error": "On metals of V to Ni other than oxides and halides in our tests, it told rightly whether a magnet has a net moment or is an antiferromagnet in 82 of 96, made strong magnets' net moments 14% too large on average, and gave moments to 13 of 22 that have no magnetic order. Its competing phases and elements may have used any of our builds. Put on one zero, their energies agreed within 0.13 meV per atom in nine of ten, but about one magnetic run in fifty ended in another state."}, "notes": ["The moments are spins alone, and a site's is that within a sphere whose radius is about 0.4 of its atom's shortest bond.", "A label such as Mn1 counts that element's sites, in the structure's order.", "The polarisation is averaged over about 0.1 eV.", "Moments that are too large can reverse the polarisation's sign, as they do in iron.", "In our tests r²SCAN made most magnetic metals' net moments too large, a few by over half. A weak moment can be several times too large, and even a large one may not be real.", "r²SCAN's large moments on Mn made several metals' volumes over 5% too large in our tests."], "caution": "Some of these results are doubtful; see the notes after them.", "values": {"magnetic_order": "ferromagnetic", "kind_of_order_is_decided_in_this_method": true, "net_moment_μB_per_formula_unit": 21.61, "magnetisation_T": 1.85, "site_moments_μB": {"Mn1": 3.69, "Mn2": 3.69, "Mn3": 3.79, "Ni": 0.99, "Rh1": 0.46, "Rh2": 0.53}, "spin_polarisation_at_fermi_level_percent": 67, "list_of_orders": [{"order": "parallel spins", "energy_meV_per_magnetic_atom": 0}, {"order": "spins opposed in none of the Mn3–Mn3 pairs at 2.87 Å, none of the Mn1–Mn1 pairs at 3.01 Å, none of the Mn2–Mn3 pairs at 3.03 Å and all of the Mn1–Mn2 pairs at 3.03 Å", "energy_meV_per_magnetic_atom": 38}, {"order": "spins opposed in none of the Mn3–Mn3 pairs at 2.87 Å, none of the Mn1–Mn1 pairs at 3.01 Å, all of the Mn2–Mn3 pairs at 3.03 Å and none of the Mn1–Mn2 pairs at 3.03 Å", "energy_meV_per_magnetic_atom": 42}, {"order": "spins opposed in all of the Mn3–Mn3 pairs at 2.87 Å, none of the Mn1–Mn1 pairs at 3.01 Å, none of the Mn2–Mn3 pairs at 3.03 Å and none of the Mn1–Mn2 pairs at 3.03 Å", "energy_meV_per_magnetic_atom": 43}]}, "structure": {"cell": {"a": 3.01, "c": 15.001}, "sites": [["Mn", "1a", 0, 0, 0], ["Mn", "2g", 0, 0, 0.2023], ["Mn", "2g", 0, 0, 0.4045], ["Ni", "1d", 0.5, 0.5, 0.5], ["Rh", "2h", 0.5, 0.5, 0.101], ["Rh", "2h", 0.5, 0.5, 0.3035]], "relaxed_in": "r²SCAN", "starting_structure": "a guess, made by putting other elements into another crystal's structure, and relaxing or resizing it with learned potentials"}, "ground_state": {"method": "r²SCAN", "program": "dft", "energy_above_hull_meV_per_atom": 8}, "notes_on_the_results": {"notes": ["By their coarse meshes of k-points, the list's energies can be several meV off.", "This is the lowest state found from 26 collinear starts. The list's distances and energies, per Mn or Ni atom, are from rougher runs with fewer k-points, on the structure relaxed from parallel spins. With the two compared states relaxed and with the full k-points, the best other state lies 33 meV per Mn or Ni atom higher. The list leaves out further states, from +53 up."]}}